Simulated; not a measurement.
{"formula": "YOsGeSi", "space_group": "P2_1/m", "property": "orbital make-up of the electronic states", "method": {"name": "r²SCAN, with Löwdin's projections of the states", "program": "our DFT code", "known_error": "In our tests on 61 crystals, our DFT code and VASP agreed within 0.05 eV on a centre and 1 point on a share nine times in ten, but another choice of orbitals often changes a share by 10 to 60% of itself, and typically moves a centre by 0.1 eV, or by 0.3 for an early metal's d and 0.7 for a metal's p."}, "notes": ["Our DFT code projects the states on free atoms' orbitals, made orthogonal by Löwdin's method, and our own script averages over energy, so counts and shares are approximate.", "A shell's centre is the mean energy of the middle 80% of its filled states, over all its element's atoms, and its marks are the means around their 10% and 90% points. Its count includes its share of the bonds, so a formally empty shell has one too.", "Energies are from the Fermi level, and states are counted down to −12 eV, or −17 for Y 4d, Ge 4s, Ge 4p and Si 3p. A shell may have gaps between its marks, so its centre is a mean and needn't be a level. Weight in a distant band can pull a mark far out, and the centre too.", "Densities of states are of both spins, and are converged to about 5%, except beside narrow peaks and in dips. Those at the Fermi level are averaged over about 0.1 eV, so beside a steep edge they take in its tail.", "The rest of the states lies in shells that aren't named, such as most elements' outer s, or in no orbital, as between the atoms. Most metals' empty p shells aren't projected on, so their neighbours' counts and shares take in part of that weight.", "The d shell of Y is wide enough to take in part of the neighbours' states, so its weight in the filled states and at the Fermi level can be too high.", "These states are calculated without spin–orbit coupling, which would split Os 5d."], "structure": {"cell": {"a": 4.417, "b": 4.139, "c": 8.243, "beta": 100.5}, "sites": [["Y", "2e", 0.1157, 0.25, 0.2109], ["Os", "2e", 0.3793, 0.25, 0.6099], ["Ge", "2e", 0.4193, 0.25, 0.9046], ["Si", "2e", 0.8359, 0.25, 0.5027]], "relaxed_in": "r²SCAN", "starting_structure": "a guess, made by putting other elements into another crystal's structure, and relaxing or resizing it with learned potentials"}, "values": {"filled_shells": {"Y 4d": {"electrons_per_atom": 2.1, "centre_eV": -2.74, "lower_mark_eV": -8.3, "upper_mark_eV": -0.5}, "Os 5d": {"electrons_per_atom": 7.3, "centre_eV": -3.15, "lower_mark_eV": -6.2, "upper_mark_eV": -1.1}, "Ge 4s": {"electrons_per_atom": 1.4, "centre_eV": -9.22, "lower_mark_eV": -11.1, "upper_mark_eV": -5.0}, "Ge 4p": {"electrons_per_atom": 2.9, "centre_eV": -3.38, "lower_mark_eV": -6.9, "upper_mark_eV": -1.2}, "Si 3p": {"electrons_per_atom": 2.7, "centre_eV": -4.6, "lower_mark_eV": -8.3, "upper_mark_eV": -1.5}}, "states_at_the_fermi_level_per_eV_per_atom": 0.31, "mean_states_per_eV_per_atom_in_ranges_from_the_fermi_level": {"−1.5 to 0 eV": 0.5, "−0.3 to 0 eV": 0.3, "0 to 0.3 eV": 0.3, "0 to 1.5 eV": 0.32}, "shares_at_the_fermi_level_percent": {"Y 4d": 35, "Os 5d": 28, "Ge 4p": 14, "Si 3p": 10, "Ge 4s": 2, "the rest": 10}, "states_at_the_fermi_level_per_eV_per_atom_of_its_element": {"Y 4d": 0.43, "Os 5d": 0.35, "Ge 4s": 0.027, "Ge 4p": 0.18, "Si 3p": 0.12}}, "ground_state": {"method": "r²SCAN", "program": "our DFT code", "energy_above_hull_meV_per_atom": 0, "magnetic_order": "none"}, "notes_on_the_results": {"notes": ["Within 1.5 eV of the Fermi level the density of states, per eV and atom and averaged over about 0.1 eV, is highest (0.74) at −1.45 eV. Within 1.5 eV of the Fermi level it is lowest (0.20) at +1.00 eV."]}, "run_times": {"this_property": ["Our DFT code, r²SCAN single point with density of states (8 atoms, 360 k-points, 1,920-point k-mesh for the density of states): 47 s on 16 vCPUs (Intel Xeon)."]}}